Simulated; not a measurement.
{"property": "segregation of a dopant, solute or vacancy to a planar fault", "host": "ZnTe", "host_structure": "zinc-blende", "fault": "coherent twin boundary on (1 1 1)", "guest": "Al on a site of Zn, at a charge of +1", "series": ["Guests on sites of Zn at the coherent twin boundary on (1 1 1) in zinc-blende ZnTe"], "definition": "A segregation energy is that of the cell with the guest at a site, less that with it at the reference, 8.4 Å from the fault's middle. A negative one means that the fault binds the guest. The twin is a rotated one, which keeps the crystal's polarity. The cell has a uniform background of opposite charge, and no free carriers. The record is for this charge alone, which needn't be the stable one. The fault is polar: in r²SCAN an electron's potential energy steps by −0.009 eV across it, as the height rises towards the cation face. So a positive guest lies 0.009 eV higher anywhere above the fault, until free carriers screen the step. Its energies are shifted to count from the crystal on the other side, with the repeated cell's own field taken out. Every method takes r²SCAN's step, so they agree more than they otherwise would.", "method": "r²SCAN, with plane waves and PAW, in a fixed periodic cell of 240 sites, in which the faults lie 18 Å apart and the guest 15.0 Å from its images. The learned potential PET-MAD, which knows no charge, relaxed 20 starts, with the guest or its neighbours pushed off each site. r²SCAN relaxed every atom, from each ideal site, shaken and without symmetry. The plane waves faded out smoothly about a cutoff of 360 eV, with Gaussian smearing of 0.01 eV, and energies are taken to zero width. The k-mesh was 2×2×1, shifted off Γ. The DFT code's search for lower electronic states ran on each final structure, and included magnetic ones. HSE06 and PBEsol repeated the main sites as single points on r²SCAN's structures, at 300 and 300 eV. The structures were scaled by 0.992 for PBEsol, which brings the pure host to that functional's own volume. There is no spin–orbit coupling, and no vibration or temperature. Neighbours are listed out to 3.23 Å, or to 1.22 times the nearest one's distance if that is more.", "known_errors": "No segregation energy has been checked against a measurement. Wider or longer cells moved ten guests' energies by 0.003 eV (3%) on average, and at most by 0.019. A search with about three times the starts, and harder shakes, changed one of 32 cases drawn at random by over 0.01 eV: an interstitial H, by 0.08. None of those guests had a lone pair.", "segregation_energy_on_the_site_nearest_the_fault's_middle_eV": {"r2SCAN": -0.001, "HSE06": 0.002, "PBEsol": -0.003}, "agreement": "Every method is within 0.01 of zero.", "lowest_site_near_the_fault": {"height_ang": 2.22, "segregation_energy_eV": {"r2SCAN": -0.003, "HSE06": -0.002, "PBEsol": -0.004}}, "sites": [{"height_ang": -1.33, "segregation_energy_eV": {"r2SCAN": -0.001, "HSE06": 0.002, "PBEsol": -0.003}, "r2SCAN": {"without_the_guest": {"stacking": "hexagonal", "neighbours_ang": "3 Te at 2.649, 1 Te at 2.657", "bader_charge_e": 0.61}, "neighbours_ang": "4 Te at 2.649", "move_off_the_site_ang": 0.0, "bader_charge_e": 2.02, "gap_on_a_mesh_that_misses_the_band_edges_eV": 2.2}}, {"height_ang": 2.22, "segregation_energy_eV": {"r2SCAN": -0.003, "HSE06": -0.002, "PBEsol": -0.004}, "r2SCAN": {"without_the_guest": {"stacking": "cubic", "neighbours_ang": "4 Te at 2.648", "bader_charge_e": 0.61}, "neighbours_ang": "4 Te at 2.646", "move_off_the_site_ang": 0.0, "bader_charge_e": 2.02, "gap_on_a_mesh_that_misses_the_band_edges_eV": 2.19}}, {"height_ang": -4.86, "segregation_energy_eV": {"r2SCAN": -0.001}, "r2SCAN": {"without_the_guest": {"stacking": "cubic", "neighbours_ang": "4 Te at 2.648", "bader_charge_e": 0.61}, "neighbours_ang": "3 Te at 2.646, 1 Te at 2.648", "move_off_the_site_ang": 0.01, "bader_charge_e": 2.02, "gap_on_a_mesh_that_misses_the_band_edges_eV": 2.2}}, {"height_ang": 5.74, "segregation_energy_eV": {"r2SCAN": 0.009}, "r2SCAN": {"without_the_guest": {"stacking": "cubic", "neighbours_ang": "4 Te at 2.648", "bader_charge_e": 0.61}, "neighbours_ang": "4 Te at 2.646", "move_off_the_site_ang": 0.0, "bader_charge_e": 2.02, "gap_on_a_mesh_that_misses_the_band_edges_eV": 2.21}}, {"height_ang": -8.39, "role": "the reference", "stands_at_eV": 0.0, "r2SCAN": {"without_the_guest": {"stacking": "cubic", "neighbours_ang": "4 Te at 2.648", "bader_charge_e": 0.61}, "neighbours_ang": "4 Te at 2.646", "move_off_the_site_ang": 0.01, "bader_charge_e": 2.02, "gap_on_a_mesh_that_misses_the_band_edges_eV": 2.21}}], "clean_fault_r2SCAN": {"energy_mJ_per_m2": 10.8, "expansion_along_the_normal_ang": 0.017, "volume_for_each_site_ang3": 28.6}, "perfect_crystal_r2SCAN": {"space_group": "F-43m (216)", "unstrained_cell_to_which_the_indices_refer": {"a_ang": 6.114, "b_ang": 6.114, "c_ang": 6.114, "alpha": 90.0, "beta": 90.0, "gamma": 90.0}, "bulk_modulus_at_fixed_shape_and_sites_GPa": 50, "unstrained_gap_eV": 1.8}, "structures_r2SCAN": {"about": "The atoms are those nearest the guest, in Å from it, with z along the fault's normal.", "cell_ang": [[12.97, -7.488, 0.0], [0.0, 14.977, 0.0], [0.0, 0.0, 35.335]], "at_a_height_of_-1.33_ang": ["Al 0.000 0.000 0.000", "Te 2.160 1.247 -0.890", "Te -0.001 -2.494 -0.890", "Te -2.160 1.247 -0.889", "Te 0.000 0.001 2.652", "Zn 4.354 -0.034 0.025", "Zn 2.206 -3.753 0.025", "Zn 2.148 3.789 0.026", "Zn -4.355 -0.034 0.025", "Zn -2.208 -3.754 0.026", "Zn -2.148 3.790 0.025", "Zn -2.149 1.241 -3.591", "Zn 2.149 1.241 -3.593", "Zn 0.000 -2.482 -3.593", "Zn 0.000 -2.546 3.553", "Zn -2.205 1.273 3.553", "Zn 2.206 1.274 3.553"], "at_the_reference": ["Al 0.000 0.000 0.000", "Te 0.000 0.000 2.644", "Te 2.160 1.247 -0.887", "Te 0.000 -2.494 -0.887", "Te -2.160 1.247 -0.886", "Zn 4.354 -0.034 0.023", "Zn 2.206 -3.754 0.023", "Zn -2.207 -3.754 0.024", "Zn -4.355 -0.034 0.023", "Zn 2.148 3.789 0.024", "Zn -2.149 3.790 0.023", "Zn 2.205 -1.273 3.540", "Zn 0.000 2.547 3.540", "Zn -2.206 -1.273 3.541", "Zn -2.149 1.241 -3.588", "Zn 2.149 1.241 -3.590", "Zn 0.000 -2.481 -3.589"]}, "run_times": ["r²SCAN relaxation of the perfect crystal, in the DFT code (2 atoms): 9 s on 8 vCPUs (AMD EPYC).", "r²SCAN relaxation of a fault, with single points of it and of the perfect crystal, in the DFT code, 2 runs (20 to 40 atoms): 104 to 826 s each on 16 vCPUs (Intel Xeon).", "a search of a guest's sites and forms on the learned potential PET-MAD (240 atoms): 89 s on 16 vCPUs (Intel Xeon).", "r²SCAN runs of the wide cell without a guest, in the DFT code, 2 runs (240 atoms): 42 to 395 s each on 16 vCPUs (AMD EPYC).", "r²SCAN relaxation and single point of a guest at one site, in the DFT code, 5 runs (240 atoms): 495 to 1,404 s each on 32 vCPUs (AMD EPYC, Intel Xeon).", "HSE06 single points on r²SCAN's structures, in the DFT code (240 atoms): 2,985 s on 60 vCPUs (AMD EPYC).", "PBEsol search for the perfect crystal's volume, in the DFT code (2 atoms): 5 s on 8 vCPUs (AMD EPYC).", "PBEsol single points on r²SCAN's structures, in the DFT code, 3 runs (240 atoms): 451 to 530 s each on 16 vCPUs (AMD EPYC 9755)."]}